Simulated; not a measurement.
{"material": "Fm-3m NiSi₂(111) on P6₃/mmc BN(0001)", "family": "metals on semiconductors and insulators", "design": {"substrate": "BN", "film": "NiSi2", "fit": 1}, "method": "One abrupt interface between two stoichiometric slabs in vacuum, at 0 K, with the film strained to the substrate. Indices are on the axes of each space group's standard setting. Each crystal was relaxed beforehand in r²SCAN+rVV10 in VASP. The learned potential PET-MAD ranked its faces and endings, and with D3 chose the arrangement, and but for magnetic metals and some other magnets set the film's thinning and inner displacements and each slab's far face, which DFT holds as they are. r²SCAN+rVV10 in our DFT code (PAW, 480 eV, dipole correction) relaxed up to 6 Å on each side of the interface, and the same atoms of each slab alone, for up to three pairs of endings. The values are those of the pair with the highest work of separation less the cost of its two cuts, which is the potential's less what the bare slabs gain in DFT. Band edges are those of the unstrained bulk crystals in HSE06, plus any spin–orbit shift from r²SCAN in VASP, lined up by the atoms' potentials in each slab's middle, and followed to the interface along any field there.", "check_against_measurements": {"summary": "The barriers were compared with published measurements on 249 pairs, whatever face was measured and with a pair's two barriers related by its measured gap, and were 0.45 eV off for electrons and 0.53 for holes (root mean square), with the largest misses on wide gaps. Their differences between two substrates under one metal beat predicting none, though for electrons only narrowly without the gaps of over 5 eV, but those between two metals on one substrate didn't: they were 0.44 eV off against 0.38, though 70% of those measured at 0.2 eV or more had the right sign. The works were compared with those of 62 pairs, mostly from liquid drops on ceramics or glass and then raised by 28% (the median by which the solid metals' calculated surface energies exceed their liquids' measured surface tensions), and were 0.76 J/m² too high on average, most of all on nitrides, SiC and diamond, and their differences were worse than predicting none (1.04 against 0.54 J/m²). The dipole is unchecked. Where two metals' barriers were calculated to differ by 0.65 eV or more, the measured difference was typically a third of that, so a ranking of metals is the calculation's, and may not hold in real contacts. The 25 electron barriers that were calculated at 0.6 eV or less, with 1.5 eV or more for holes, were 0.5 eV too low on average. About a fifth of the library was added after this comparison: most of its magnets, ordered alloys and semimetals, every crystal of over 24 atoms, and those with Pr, Nd or a noble gas. Eleven electron barriers with those metals, seven of them Cr's, were then 0.77 eV off, or 0.43 without Cr on BN, which was 2.2 eV too low. Three more were stopped unfinished.", "properties": {"electron barrier": {"bar": "missed, with an error in a change of substrate of 0.63 eV, against a bar of 0.40 and 1.31 for predicting no change", "least_change_taken_as_resolved": "0.65 eV"}, "hole barrier": {"bar": "missed, with an error in a change of substrate of 0.80 eV, against a bar of 0.40 and 1.71 for predicting no change", "least_change_taken_as_resolved": "0.8 eV"}}, "failed": {"a barrier's change between two metals on one substrate": "an error of 0.44 eV, against a bar of 0.40 and 0.38 for predicting no change", "work of separation": "an error in a change of 1.04 J/m², against a bar of 0.45 and 0.54 for predicting no change"}}, "known_limit": "Against measurements of liquid metals on crystals with a gap, this method's works of separation did worse than predicting no change. They are those of ideal, clean faces, and can be many times the measured ones, above all on diamond, SiC and nitrides.", "warnings": ["Nothing tests how far the two crystals would react in time, or whether this interface could be grown. Other faces, endings or oxygen contents can give very different values."], "substrate": {"formula": "BN", "space_group": "P6_3/mmc", "lattice_lengths_A": [2.502, 2.502, 6.471], "face": "(0001)", "cells_in_the_ending": 1, "outer_planes_before_relaxing": "BN, BN at 3.2 Å", "on_the_relaxed_bare_face": "each element's outermost atom lies at a depth of 0.0 Å for B and 0.0 Å for N", "hse06_gap_eV": 5.52, "r2scan_rvv10_gap_without_spin_orbit_coupling_eV": 4.72, "spin_orbit_coupling_included": false, "bare_ionisation_energy_eV": 6.58, "bare_electron_affinity_eV": 1.07}, "film": {"formula": "NiSi2", "space_group": "Fm-3m", "lattice_lengths_A": [5.375, 5.375, 5.375], "face": "(111)", "cells_in_the_ending": 1, "outer_planes_before_relaxing": "Si, Ni at 0.8 Å, Si at 1.6 Å", "on_the_relaxed_bare_face": "each element's outermost atom lies at a depth of 0.0 Å for Si and 0.7 Å for Ni", "note": "The lattice lengths are the unstrained crystal's, and the bare levels the strained film's.", "bare_work_function_eV": 4.69}, "fit": "3 cells of NiSi₂(111) on 7 of BN(0001), with [11-2] along [5-4-10], in 38.0 Å² and 120 atoms; the film is strained by +0.6% and +0.6% in the plane and −0.2% along its normal", "values": {"electron_barrier_eV": 3.17, "hole_barrier_eV": 2.35, "work_of_separation_J_per_m2": 0.35, "shortest_distance_across_A": 3.49, "interface_dipole_eV": 0.45}, "standard_errors": {}, "definitions": {"electron_barrier_eV": "The substrate's conduction edge less the Fermi level.", "hole_barrier_eV": "The Fermi level less the substrate's valence edge.", "work_of_separation_J_per_m2": "The energy to part the interface into two relaxed slabs, with the film still strained.", "shortest_distance_across_A": "The shortest distance between an atom of the substrate and one of the film.", "interface_dipole_eV": "How far joining raises the film's levels against the substrate's, from where a common vacuum level puts them."}, "search": ["the learned potential PET-MAD, with D3's dispersion, relaxed 32 placings, and has a work of separation of 0.32 J/m² for this one", "BN ends, before relaxing and in one cell of its face, in BN, BN at 3.2 Å", "NiSi₂ ends, before relaxing and in one cell of its face, in Si, Ni at 0.8 Å, Si at 1.6 Å"], "other_endings": [], "bonding": "shortest distance across 3.49 Å (Si–B, the film's atom first); contacts within 1.17 times their covalent radii and 0.7 Å of both atoms' shortest: none", "structure": {"cell_A": [[-1.251, 6.501, 0.0], [-5.005, -4.334, 0.0], [0.0, 0.0, 44.8]], "symbols": "B N B N B N B N B N B N B N B N B N B N B N B N B N B N B N B N B N B N B N B N B N B N B N B N B N B N B N B N B N B N B N B N B N B N B N B N B N B N B N B N B N B N Si Ni Si Si Ni Si Si Ni Si Si Ni Si Si Ni Si Si Ni Si Si Ni Si Si Ni Si Si Ni Si Si Ni Si Si Ni Si Si Ni Si", "substrate_atoms": 84, "positions_from_the_learned_potential_A": [[-3.74, -0.72, 6.98], [-2.49, -1.44, 6.98], [-2.51, -1.45, 10.3], [-3.76, -0.73, 10.3], [-3.75, -0.72, 13.67], [-2.5, -1.44, 13.67], [-2.5, -1.44, 16.91], [-3.75, -0.72, 16.91], [-3.75, -0.72, 20.26], [-2.5, -1.44, 20.26], [-2.51, -1.44, 23.57], [-3.77, -0.71, 23.55], [-4.99, 1.44, 6.98], [-3.74, 0.72, 6.98], [-3.76, 0.71, 10.3], [-5.01, 1.44, 10.3], [-5.0, 1.44, 13.67], [-3.75, 0.72, 13.67], [-3.75, 0.72, 16.91], [-5.0, 1.44, 16.91], [-5.0, 1.45, 20.26], [-3.75, 0.73, 20.26], [-3.77, 0.73, 23.57], [-5.02, 1.45, 23.56], [-2.49, 1.44, 6.98], [-1.23, 0.72, 6.98], [-1.26, 0.71, 10.3], [-2.51, 1.44, 10.3], [-2.5, 1.44, 13.67], [-1.25, 0.72, 13.67], [-1.25, 0.72, 16.91], [-2.5, 1.44, 16.91], [-2.5, 1.45, 20.26], [-1.25, 0.73, 20.26], [-1.26, 0.73, 23.57], [-2.51, 1.45, 23.57], [-3.74, 3.61, 6.98], [-2.49, 2.89, 6.98], [-2.51, 2.88, 10.3], [-3.76, 3.6, 10.3], [-3.75, 3.61, 13.67], [-2.5, 2.89, 13.67], [-2.5, 2.89, 16.91], [-3.75, 3.61, 16.91], [-3.75, 3.62, 20.26], [-2.5, 2.9, 20.26], [-2.51, 2.9, 23.58], [-3.77, 3.62, 23.57], [-4.99, -2.89, 6.98], [-4.99, 2.89, 6.98], [-5.01, 2.88, 10.3], [-5.01, -2.9, 10.3], [-5.0, -2.89, 13.67], [-5.0, 2.89, 13.67], [-5.0, 2.89, 16.91], [-5.0, -2.89, 16.91], [-5.0, -2.88, 20.26], [-5.0, 2.9, 20.26], [-5.02, 2.9, 23.57], [-5.02, -2.88, 23.56], [-1.23, 3.61, 6.98], [-4.99, -1.44, 6.98], [-5.01, -1.45, 10.3], [-1.26, 3.6, 10.3], [-1.25, 3.61, 13.67], [-5.0, -1.44, 13.67], [-5.0, -1.44, 16.91], [-1.25, 3.61, 16.91], [-1.25, 3.62, 20.26], [-5.0, -1.44, 20.26], [-5.02, -1.44, 23.56], [-1.26, 3.62, 23.57], [-1.23, -0.72, 6.98], [-1.23, 5.06, 6.98], [-1.26, 5.05, 10.3], [-1.26, -0.73, 10.3], [-1.25, -0.72, 13.67], [-1.25, 5.06, 13.67], [-1.25, 5.06, 16.91], [-1.25, -0.72, 16.91], [-1.25, -0.71, 20.26], [-1.25, 5.06, 20.26], [-1.26, 5.07, 23.57], [-1.26, -0.71, 23.56], [-3.34, -2.87, 37.82], [-0.42, 2.18, 37.07], [-0.0, 0.01, 36.36], [-0.42, 2.18, 34.78], [-0.0, 0.01, 33.99], [-3.34, -2.88, 33.25], [-0.0, 0.01, 31.68], [-3.34, -2.88, 30.94], [-0.42, 2.18, 30.17], [-3.34, -2.88, 28.58], [-0.42, 2.18, 27.88], [-0.01, 0.01, 27.14], [-0.84, 4.35, 37.82], [-1.67, -1.43, 37.07], [-2.51, 2.9, 36.36], [-1.67, -1.43, 34.78], [-2.5, 2.9, 33.99], [-5.84, 0.01, 33.25], [-2.51, 2.9, 31.68], [-0.84, 4.34, 30.94], [-1.67, -1.43, 30.17], [-0.84, 4.35, 28.58], [-1.68, -1.43, 27.89], [-2.51, 2.9, 27.15], [-2.09, 0.74, 37.82], [-4.17, 1.46, 37.07], [-3.76, -0.71, 36.36], [-4.17, 1.46, 34.78], [-3.76, -0.71, 33.99], [-2.09, 0.73, 33.25], [-3.76, -0.71, 31.68], [-2.09, 0.73, 30.94], [-4.17, 1.46, 30.17], [-2.09, 0.74, 28.58], [-4.18, 1.45, 27.89], [-3.76, -0.71, 27.16]], "relaxed_positions_A": [[-3.74, -0.72, 6.98], [-2.49, -1.44, 6.98], [-2.51, -1.45, 10.3], [-3.76, -0.73, 10.3], [-3.75, -0.72, 13.67], [-2.5, -1.44, 13.67], [-2.5, -1.44, 16.91], [-3.75, -0.72, 16.91], [-3.75, -0.72, 20.25], [-2.5, -1.44, 20.25], [-2.52, -1.44, 23.59], [-3.77, -0.71, 23.59], [-4.99, 1.44, 6.98], [-3.74, 0.72, 6.98], [-3.76, 0.71, 10.3], [-5.01, 1.44, 10.3], [-5.0, 1.44, 13.67], [-3.75, 0.72, 13.67], [-3.75, 0.72, 16.91], [-5.0, 1.44, 16.91], [-5.0, 1.45, 20.25], [-3.75, 0.73, 20.25], [-3.77, 0.73, 23.59], [-5.02, 1.45, 23.59], [-2.49, 1.44, 6.98], [-1.23, 0.72, 6.98], [-1.26, 0.71, 10.3], [-2.51, 1.44, 10.3], [-2.5, 1.44, 13.67], [-1.25, 0.72, 13.67], [-1.25, 0.72, 16.91], [-2.5, 1.44, 16.91], [-2.5, 1.45, 20.25], [-1.25, 0.73, 20.25], [-1.27, 0.73, 23.59], [-2.52, 1.45, 23.6], [-3.74, 3.61, 6.98], [-2.49, 2.89, 6.98], [-2.51, 2.88, 10.3], [-3.76, 3.6, 10.3], [-3.75, 3.61, 13.67], [-2.5, 2.89, 13.67], [-2.5, 2.89, 16.91], [-3.75, 3.61, 16.91], [-3.75, 3.62, 20.25], [-2.5, 2.9, 20.25], [-2.52, 2.9, 23.6], [-3.77, 3.62, 23.59], [-4.99, -2.89, 6.98], [-4.99, 2.89, 6.98], [-5.01, 2.88, 10.3], [-5.01, -2.9, 10.3], [-5.0, -2.89, 13.67], [-5.0, 2.89, 13.67], [-5.0, 2.89, 16.91], [-5.0, -2.89, 16.91], [-5.0, -2.88, 20.25], [-5.0, 2.9, 20.25], [-5.02, 2.9, 23.59], [-5.02, -2.88, 23.59], [-1.23, 3.61, 6.98], [-4.99, -1.44, 6.98], [-5.01, -1.45, 10.3], [-1.26, 3.6, 10.3], [-1.25, 3.61, 13.67], [-5.0, -1.44, 13.67], [-5.0, -1.44, 16.91], [-1.25, 3.61, 16.91], [-1.25, 3.62, 20.25], [-5.0, -1.44, 20.25], [-5.02, -1.44, 23.59], [-1.26, 3.62, 23.6], [-1.23, -0.72, 6.98], [-1.23, 5.06, 6.98], [-1.26, 5.05, 10.3], [-1.26, -0.73, 10.3], [-1.25, -0.72, 13.67], [-1.25, 5.06, 13.67], [-1.25, 5.06, 16.91], [-1.25, -0.72, 16.91], [-1.25, -0.72, 20.25], [-1.25, 5.06, 20.25], [-1.27, 5.06, 23.59], [-1.26, -0.71, 23.59], [-3.34, -2.87, 37.77], [-0.42, 2.18, 37.01], [-0.01, 0.02, 36.31], [-0.42, 2.18, 34.73], [-0.0, 0.01, 33.94], [-3.34, -2.88, 33.2], [0.0, 0.01, 31.63], [-3.34, -2.88, 30.86], [-0.42, 2.18, 30.08], [-3.34, -2.88, 28.5], [-0.42, 2.18, 27.8], [-0.0, 0.01, 27.08], [-0.84, 4.35, 37.77], [-1.67, -1.43, 37.01], [-2.51, 2.91, 36.31], [-1.67, -1.43, 34.73], [-2.51, 2.9, 33.94], [-5.84, 0.01, 33.2], [-2.5, 2.9, 31.63], [-0.84, 4.35, 30.86], [-1.67, -1.43, 30.08], [-0.84, 4.35, 28.5], [-1.67, -1.43, 27.8], [-2.5, 2.9, 27.09], [-2.09, 0.74, 37.77], [-4.18, 1.46, 37.01], [-3.76, -0.71, 36.31], [-4.17, 1.46, 34.73], [-3.76, -0.71, 33.94], [-2.09, 0.73, 33.2], [-3.75, -0.71, 31.63], [-2.09, 0.73, 30.86], [-4.17, 1.46, 30.08], [-2.09, 0.73, 28.5], [-4.17, 1.46, 27.8], [-3.76, -0.71, 27.09]], "largest_force_eV_per_A": 0.03}, "run_times": ["structure search with the learned potential PET-MAD and D3 (120 atoms): 406 s on 16 vCPUs (AMD EPYC).", "r²SCAN+rVV10 potentials and edges of a bulk crystal in our DFT code (4 atoms): 3 s on 16 vCPUs (AMD EPYC).", "HSE06 band edges of a bulk crystal in our DFT code (4 atoms): 4 s on 16 vCPUs (AMD EPYC).", "r²SCAN+rVV10 relaxation of a slab in our DFT code, 3 runs (36 to 120 atoms): 26 to 283 s each on 16 vCPUs (AMD EPYC, Intel Xeon).", "r²SCAN+rVV10 single point of a slab in our DFT code, 3 runs (36 to 120 atoms): 35 to 117 s each on 16 vCPUs (AMD EPYC, Intel Xeon)."]}